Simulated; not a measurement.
{"material": "P6₃/mcm Hf₅Si₃(10-10) on Cmme Pb₂OClF(010)", "family": "metals on semiconductors and insulators", "design": {"substrate": "Pb2OClF", "film": "Hf5Si3", "fit": 1}, "method": "One abrupt interface between two stoichiometric slabs in vacuum, at 0 K, with the film strained to the substrate. Indices are on the axes of each space group's standard setting. Each crystal was relaxed beforehand in r²SCAN+rVV10 in VASP. The learned potential PET-MAD ranked its faces and endings, and with D3 chose the arrangement, and but for magnetic metals and some other magnets set the film's thinning and inner displacements and each slab's far face, which DFT holds as they are. r²SCAN+rVV10 in our DFT code (PAW, 480 eV, dipole correction) relaxed up to 6 Å on each side of the interface, and the same atoms of each slab alone, for up to three pairs of endings. The values are those of the pair with the highest work of separation less the cost of its two cuts, which is the potential's less what the bare slabs gain in DFT. Band edges are those of the unstrained bulk crystals in HSE06, plus any spin–orbit shift from r²SCAN in VASP, lined up by the atoms' potentials in each slab's middle, and followed to the interface along any field there.", "check_against_measurements": {"summary": "The barriers were compared with published measurements on 249 pairs, whatever face was measured and with a pair's two barriers related by its measured gap, and were 0.45 eV off for electrons and 0.53 for holes (root mean square), with the largest misses on wide gaps. Their differences between two substrates under one metal beat predicting none, though for electrons only narrowly without the gaps of over 5 eV, but those between two metals on one substrate didn't: they were 0.44 eV off against 0.38, though 70% of those measured at 0.2 eV or more had the right sign. The works were compared with those of 62 pairs, mostly from liquid drops on ceramics or glass and then raised by 28% (the median by which the solid metals' calculated surface energies exceed their liquids' measured surface tensions), and were 0.76 J/m² too high on average, most of all on nitrides, SiC and diamond, and their differences were worse than predicting none (1.04 against 0.54 J/m²). The dipole is unchecked. Where two metals' barriers were calculated to differ by 0.65 eV or more, the measured difference was typically a third of that, so a ranking of metals is the calculation's, and may not hold in real contacts. The 25 electron barriers that were calculated at 0.6 eV or less, with 1.5 eV or more for holes, were 0.5 eV too low on average. About a fifth of the library was added after this comparison: most of its magnets, ordered alloys and semimetals, every crystal of over 24 atoms, and those with Pr, Nd or a noble gas. Eleven electron barriers with those metals, seven of them Cr's, were then 0.77 eV off, or 0.43 without Cr on BN, which was 2.2 eV too low. Three more were stopped unfinished.", "properties": {"electron barrier": {"bar": "missed, with an error in a change of substrate of 0.63 eV, against a bar of 0.40 and 1.31 for predicting no change", "least_change_taken_as_resolved": "0.65 eV"}, "hole barrier": {"bar": "missed, with an error in a change of substrate of 0.80 eV, against a bar of 0.40 and 1.71 for predicting no change", "least_change_taken_as_resolved": "0.8 eV"}}, "failed": {"a barrier's change between two metals on one substrate": "an error of 0.44 eV, against a bar of 0.40 and 0.38 for predicting no change", "work of separation": "an error in a change of 1.04 J/m², against a bar of 0.45 and 0.54 for predicting no change"}}, "known_limit": "Against measurements of liquid metals on crystals with a gap, this method's works of separation did worse than predicting no change. They are those of ideal, clean faces, and can be many times the measured ones, above all on diamond, SiC and nitrides. Our DFT code often warns that a k-mesh, which is shifted off Γ, lacks the crystal's symmetry. For 107 bulk crystals with that warning, the HSE06 gaps were within 0.1 eV of VASP's. Its effect on the slabs is untested.", "warnings": ["Nothing tests how far the two crystals would react in time, or whether this interface could be grown. Other faces, endings or oxygen contents can give very different values."], "caution": "Some of these results are doubtful; see the notes after them.", "substrate": {"formula": "Pb2OClF", "space_group": "Cmme", "lattice_lengths_A": [5.727, 12.467, 5.735], "face": "(010)", "cells_in_the_ending": 1, "outer_planes_before_relaxing": "Cl, Pb₂ at 1.8 Å (the cut goes through a plane of Cl₂, and leaves it partly filled, with Cl)", "on_the_relaxed_bare_face": "each element's outermost atom lies at a depth of 0.0 Å for Cl, 1.4 Å for Pb, 2.7 Å for O and 2.7 Å for F", "hse06_gap_eV": 3.34, "r2scan_rvv10_gap_without_spin_orbit_coupling_eV": 2.87, "spin_orbit_coupling_included": true, "bare_ionisation_energy_eV": 7.21, "bare_electron_affinity_eV": 3.87}, "film": {"formula": "Hf5Si3", "space_group": "P6_3/mcm", "lattice_lengths_A": [7.846, 7.846, 5.456], "face": "(10-10)", "cells_in_the_ending": 1, "outer_planes_before_relaxing": "Hf₂, Hf₂ at 0.5 Å, Si₂ at 0.9 Å, Si₂ at 2.4 Å", "on_the_relaxed_bare_face": "each element's outermost atom lies at a depth of 0.0 Å for Hf and 0.5 Å for Si", "note": "The lattice lengths are the unstrained crystal's, and the bare levels the strained film's.", "bare_work_function_eV": 3.73}, "fit": "3 cells of Hf₅Si₃(10-10) on 4 of Pb₂OClF(010), with [1-210] along [10-1], in 131.4 Å² and 216 atoms; the film is strained by +3.3% and −1.0% in the plane and −0.8% along its normal", "values": {"electron_barrier_eV": 0.73, "hole_barrier_eV": 2.61, "work_of_separation_J_per_m2": 1.27, "shortest_distance_across_A": 2.5, "interface_dipole_eV": -0.87}, "standard_errors": {}, "definitions": {"electron_barrier_eV": "The substrate's conduction edge less the Fermi level.", "hole_barrier_eV": "The Fermi level less the substrate's valence edge.", "work_of_separation_J_per_m2": "The energy to part the interface into two relaxed slabs, with the film still strained.", "shortest_distance_across_A": "The shortest distance between an atom of the substrate and one of the film.", "interface_dipole_eV": "How far joining raises the film's levels against the substrate's, from where a common vacuum level puts them."}, "search": ["the learned potential PET-MAD, with D3's dispersion, relaxed 30 placings of 3 pairs of endings, and has a work of separation of 1.28 J/m² for this one", "Pb₂OClF ends, before relaxing and in one cell of its face, in Cl, Pb₂ at 1.8 Å (the cut goes through a plane of Cl₂, and leaves it partly filled, with Cl)", "Hf₅Si₃ ends, before relaxing and in one cell of its face, in Hf₂, Hf₂ at 0.5 Å, Si₂ at 0.9 Å, Si₂ at 2.4 Å"], "other_endings": ["in the same DFT with Hf₅Si₃ ending in Hf₂Si₂, Hf₂ at 1.7 Å, Hf₂ at 2.3 Å, Si₂ at 2.7 Å, which ranks 0.44 J/m² behind: electron barrier 0.23 eV, hole barrier 3.10 eV, dipole −0.28 eV and work of separation 0.85 J/m², with a bare work function of 3.83 eV for Hf₅Si₃ and Hf–Cl nearest across (its joined cell's furthest atom, of Cl, moved 4.11 Å; less sure, for a rearranged joined cell)", "in the same DFT with Hf₅Si₃ ending in Si₂, Hf₂ at 0.4 Å, Hf₂ at 0.9 Å, Hf₂Si₂ at 2.7 Å, which ranks 0.62 J/m² behind: electron barrier 0.44 eV, hole barrier 2.90 eV, dipole +0.20 eV and work of separation 0.61 J/m², with a bare work function of 4.52 eV for Hf₅Si₃ and Hf–Cl nearest across (its joined cell's furthest atom, of Cl, moved 0.71 Å)"], "bonding": "shortest distance across 2.50 Å (Hf–Cl, the film's atom first); contacts within 1.17 times their covalent radii and 0.7 Å of both atoms' shortest: Hf–Cl 7.6 per nm² at 2.50–2.74 Å, Si–Pb 0.8 per nm² at 2.93 Å, Hf–Pb 3.0 per nm² at 3.04–3.42 Å", "structure": {"cell_A": [[5.727, 5.735, 0.0], [-11.453, 11.469, 0.0], [0.0, 0.0, 44.8]], "symbols": "Cl Pb Pb O O F F Pb Pb Cl Cl Pb Pb O O F F Pb Pb Cl Cl Pb Pb O O F F Pb Pb Cl Cl Pb Pb O O F F Pb Pb Cl Cl Pb Pb O O F F Pb Pb Cl Cl Pb Pb O O F F Pb Pb Cl Cl Pb Pb O O F F Pb Pb Cl Cl Pb Pb O O F F Pb Pb Cl Cl Pb Pb O O F F Pb Pb Cl Cl Pb Pb O O F F Pb Pb Cl Cl Pb Pb O O F F Pb Pb Cl Cl Pb Pb O O F F Pb Pb Cl Hf Hf Si Si Hf Hf Hf Hf Si Si Si Si Hf Hf Hf Hf Hf Hf Si Si Hf Hf Hf Hf Si Si Si Si Hf Hf Hf Hf Hf Hf Si Si Hf Hf Hf Hf Si Si Si Si Hf Hf Hf Hf Hf Hf Si Si Hf Hf Hf Hf Si Si Si Si Hf Hf Hf Hf Hf Hf Si Si Hf Hf Hf Hf Si Si Si Si Hf Hf Hf Hf Hf Hf Si Si Hf Hf Hf Hf Si Si Si Si Hf Hf Hf Hf", "substrate_atoms": 120, "positions_from_the_learned_potential_A": [[-5.72, 10.24, 6.7], [-2.86, 10.16, 8.18], [-5.73, 6.95, 8.13], [-4.28, 5.78, 9.46], [-1.45, 5.78, 9.46], [-4.25, 8.64, 9.48], [-1.48, 8.64, 9.49], [-2.87, 7.03, 10.79], [-5.73, 10.23, 10.75], [-2.86, 10.19, 12.62], [-5.73, 7.01, 12.62], [-5.73, 10.2, 14.43], [-2.86, 7.01, 14.43], [-1.43, 5.73, 15.74], [-4.29, 5.73, 15.74], [-1.43, 8.6, 15.74], [-4.29, 8.6, 15.74], [-5.73, 7.01, 17.04], [-2.86, 10.2, 17.04], [-5.73, 10.19, 18.85], [-2.86, 7.01, 18.85], [-2.96, 10.22, 20.61], [-5.76, 7.05, 20.65], [-4.3, 5.76, 22.0], [-1.43, 5.72, 22.06], [-4.33, 8.63, 22.08], [-1.46, 8.62, 21.98], [-2.9, 7.02, 23.25], [-0.09, 10.22, 23.18], [-6.03, 7.2, 24.9], [-5.72, 15.97, 6.7], [-8.59, 10.16, 8.18], [-5.73, 12.68, 8.13], [-4.28, 11.51, 9.46], [-1.45, 11.52, 9.46], [-4.25, 14.38, 9.48], [-7.2, 8.64, 9.49], [-2.87, 12.76, 10.79], [-5.73, 15.96, 10.75], [-8.59, 10.19, 12.62], [-5.73, 12.75, 12.62], [-5.73, 15.93, 14.43], [-2.86, 12.74, 14.43], [-1.43, 11.47, 15.74], [-4.29, 11.47, 15.74], [-7.16, 8.6, 15.74], [-4.29, 14.34, 15.74], [-5.73, 12.74, 17.04], [-8.59, 10.2, 17.04], [-5.73, 15.92, 18.85], [-2.86, 12.75, 18.85], [-8.6, 10.24, 20.69], [-5.84, 12.79, 20.71], [-4.32, 11.48, 21.98], [-1.47, 11.47, 21.88], [-4.17, 14.4, 22.2], [-7.1, 8.53, 22.15], [-2.92, 12.68, 23.24], [-5.86, 10.28, 23.25], [-5.67, 13.27, 24.49], [0.0, 4.5, 6.7], [2.86, 4.42, 8.18], [-0.0, 1.21, 8.13], [-10.0, 11.51, 9.46], [-7.18, 11.52, 9.46], [1.48, 2.91, 9.48], [-7.2, 14.38, 9.49], [-8.59, 12.76, 10.79], [-0.0, 4.5, 10.75], [2.86, 4.46, 12.62], [-0.0, 1.28, 12.62], [-0.0, 4.46, 14.43], [-8.59, 12.74, 14.43], [-7.16, 11.47, 15.74], [-10.02, 11.47, 15.74], [-7.16, 14.34, 15.74], [1.43, 2.87, 15.74], [-0.0, 1.27, 17.04], [2.86, 4.46, 17.04], [0.0, 4.46, 18.85], [-8.59, 12.75, 18.85], [2.97, 4.32, 20.66], [0.07, 1.31, 20.63], [-10.1, 11.43, 21.85], [-7.11, 11.39, 21.89], [1.39, 2.9, 21.95], [-6.94, 14.51, 21.99], [-8.81, 13.26, 24.54], [-5.6, 16.14, 23.26], [-2.63, 3.66, 24.88], [0.0, 10.24, 6.7], [-2.86, 4.42, 8.18], [-0.0, 6.95, 8.13], [1.45, 5.78, 9.46], [4.27, 5.78, 9.46], [1.48, 8.64, 9.48], [-1.48, 2.91, 9.49], [2.86, 7.03, 10.79], [-0.0, 10.23, 10.75], [-2.86, 4.46, 12.62], [0.0, 7.01, 12.62], [0.0, 10.2, 14.43], [2.86, 7.01, 14.43], [4.29, 5.73, 15.74], [1.43, 5.73, 15.74], [-1.43, 2.87, 15.74], [1.43, 8.6, 15.74], [0.0, 7.01, 17.04], [-2.86, 4.46, 17.04], [-0.0, 10.19, 18.85], [2.86, 7.01, 18.85], [-2.84, 4.43, 20.73], [0.01, 6.96, 20.67], [1.46, 5.68, 21.93], [4.32, 5.74, 21.96], [1.46, 8.57, 22.04], [-1.43, 2.84, 22.12], [2.89, 6.8, 23.22], [0.12, 4.38, 23.26], [-0.01, 7.46, 24.52], [-3.15, 14.12, 38.04], [-4.34, 9.11, 38.04], [-6.91, 10.36, 38.09], [-6.3, 7.14, 38.1], [-5.4, 11.87, 36.48], [-2.08, 11.37, 36.48], [-4.7, 6.84, 35.85], [-6.61, 8.75, 35.85], [-3.91, 9.54, 35.48], [-3.57, 13.7, 35.48], [-6.43, 10.84, 34.02], [-1.05, 12.4, 34.02], [-1.84, 9.71, 33.64], [-3.74, 11.62, 33.64], [-4.94, 8.51, 33.07], [-8.27, 8.99, 33.07], [-6.08, 11.19, 31.38], [-1.4, 12.05, 31.38], [-4.06, 13.22, 31.38], [-3.43, 10.02, 31.38], [-8.28, 8.98, 29.7], [-4.94, 8.53, 29.69], [-1.84, 9.71, 29.12], [-3.74, 11.61, 29.12], [-1.04, 12.42, 28.77], [-6.48, 10.83, 28.79], [-3.54, 13.7, 27.21], [-3.88, 9.55, 27.14], [-4.64, 6.87, 27.02], [-6.59, 8.8, 26.95], [-2.04, 11.41, 26.46], [-5.41, 11.78, 26.46], [4.48, 6.47, 38.04], [-8.15, 12.94, 38.04], [0.72, 2.71, 38.09], [-10.12, 10.96, 38.1], [2.23, 4.22, 36.48], [-5.9, 15.19, 36.48], [-8.51, 10.66, 35.85], [1.03, 1.1, 35.85], [-7.73, 13.36, 35.48], [4.06, 6.05, 35.48], [1.21, 3.19, 34.02], [-4.87, 16.22, 34.02], [-5.65, 13.53, 33.64], [3.89, 3.97, 33.64], [-8.75, 12.33, 33.07], [-0.64, 1.34, 33.07], [1.55, 3.54, 31.38], [-5.22, 15.87, 31.38], [3.57, 5.57, 31.38], [-7.24, 13.84, 31.38], [-0.65, 1.33, 29.68], [-8.78, 12.32, 29.72], [-5.65, 13.52, 29.1], [3.89, 3.98, 29.11], [-4.86, 16.19, 28.76], [1.17, 3.17, 28.78], [4.03, 6.06, 27.13], [-7.77, 13.35, 27.32], [-8.55, 10.67, 26.88], [0.97, 1.06, 26.99], [-5.95, 15.17, 26.36], [2.17, 4.18, 26.46], [0.66, 10.3, 38.04], [-0.52, 5.29, 38.04], [-3.09, 6.54, 38.09], [-2.48, 3.32, 38.1], [-1.59, 8.04, 36.48], [1.73, 7.54, 36.48], [-0.88, 3.02, 35.85], [-2.79, 4.93, 35.85], [-0.1, 5.71, 35.48], [0.25, 9.88, 35.48], [-2.61, 7.01, 34.02], [2.76, 8.57, 34.02], [1.98, 5.88, 33.64], [0.07, 7.8, 33.64], [-1.12, 4.69, 33.07], [-4.46, 5.17, 33.07], [-2.26, 7.36, 31.38], [2.42, 8.23, 31.38], [-0.24, 9.39, 31.38], [0.39, 6.2, 31.38], [-4.46, 5.18, 29.73], [-1.11, 4.67, 29.73], [1.99, 5.88, 29.12], [0.08, 7.8, 29.11], [2.78, 8.58, 28.76], [-2.61, 7.01, 28.82], [0.24, 9.9, 27.23], [-0.1, 5.68, 27.28], [-0.86, 3.02, 26.9], [-2.77, 4.98, 27.02], [1.76, 7.53, 26.43], [-1.62, 8.0, 26.45]], "relaxed_positions_A": [[-5.72, 10.24, 6.7], [-2.86, 10.16, 8.18], [-5.73, 6.95, 8.13], [-4.28, 5.78, 9.46], [-1.45, 5.78, 9.46], [-4.25, 8.64, 9.48], [-1.48, 8.64, 9.49], [-2.87, 7.03, 10.79], [-5.73, 10.23, 10.75], [-2.86, 10.19, 12.62], [-5.73, 7.01, 12.62], [-5.73, 10.2, 14.43], [-2.86, 7.01, 14.43], [-1.43, 5.73, 15.74], [-4.29, 5.73, 15.74], [-1.43, 8.6, 15.74], [-4.29, 8.6, 15.74], [-5.73, 7.01, 17.04], [-2.86, 10.2, 17.04], [-5.73, 10.19, 18.85], [-2.86, 7.01, 18.85], [-2.93, 10.24, 20.58], [-5.74, 7.06, 20.63], [-4.29, 5.78, 21.99], [-1.43, 5.74, 22.04], [-4.31, 8.65, 21.98], [-1.42, 8.64, 21.93], [-2.9, 7.08, 23.22], [-0.11, 10.23, 23.2], [-6.06, 7.19, 24.97], [-5.72, 15.97, 6.7], [-8.59, 10.16, 8.18], [-5.73, 12.68, 8.13], [-4.28, 11.51, 9.46], [-1.45, 11.52, 9.46], [-4.25, 14.38, 9.48], [-7.2, 8.64, 9.49], [-2.87, 12.76, 10.79], [-5.73, 15.96, 10.75], [-8.59, 10.19, 12.62], [-5.73, 12.75, 12.62], [-5.73, 15.93, 14.43], [-2.86, 12.74, 14.43], [-1.43, 11.47, 15.74], [-4.29, 11.47, 15.74], [-7.16, 8.6, 15.74], [-4.29, 14.34, 15.74], [-5.73, 12.74, 17.04], [-8.59, 10.2, 17.04], [-5.73, 15.92, 18.85], [-2.86, 12.75, 18.85], [-8.59, 10.26, 20.72], [-5.83, 12.81, 20.73], [-4.29, 11.5, 21.93], [-1.45, 11.48, 21.87], [-4.22, 14.44, 22.14], [-7.07, 8.56, 22.08], [-2.9, 12.68, 23.23], [-5.8, 10.27, 23.21], [-5.59, 13.27, 24.52], [0.0, 4.5, 6.7], [2.86, 4.42, 8.18], [-0.0, 1.21, 8.13], [-10.0, 11.51, 9.46], [-7.18, 11.52, 9.46], [1.48, 2.91, 9.48], [-7.2, 14.38, 9.49], [-8.59, 12.76, 10.79], [-0.0, 4.5, 10.75], [2.86, 4.46, 12.62], [0.0, 1.28, 12.62], [0.0, 4.46, 14.43], [-8.59, 12.74, 14.43], [-7.16, 11.47, 15.74], [-10.02, 11.47, 15.74], [-7.16, 14.34, 15.74], [1.43, 2.87, 15.74], [0.0, 1.27, 17.04], [2.86, 4.46, 17.04], [0.0, 4.46, 18.85], [-8.59, 12.75, 18.85], [2.96, 4.32, 20.65], [0.09, 1.32, 20.62], [-10.1, 11.47, 21.87], [-7.09, 11.41, 21.9], [1.36, 2.93, 21.94], [-6.96, 14.52, 22.0], [-8.79, 13.18, 24.63], [-5.63, 16.14, 23.22], [-2.61, 3.58, 24.95], [0.0, 10.24, 6.7], [-2.86, 4.42, 8.18], [-0.0, 6.95, 8.13], [1.45, 5.78, 9.46], [4.27, 5.78, 9.46], [1.48, 8.64, 9.48], [-1.48, 2.91, 9.49], [2.86, 7.03, 10.79], [-0.0, 10.23, 10.75], [-2.86, 4.46, 12.62], [0.0, 7.01, 12.62], [0.0, 10.2, 14.43], [2.86, 7.01, 14.43], [4.29, 5.73, 15.74], [1.43, 5.73, 15.74], [-1.43, 2.87, 15.74], [1.43, 8.6, 15.74], [0.0, 7.01, 17.04], [-2.86, 4.46, 17.04], [0.0, 10.19, 18.85], [2.86, 7.01, 18.85], [-2.86, 4.46, 20.72], [0.02, 6.98, 20.65], [1.46, 5.68, 21.89], [4.32, 5.75, 21.89], [1.49, 8.56, 22.01], [-1.42, 2.86, 22.09], [2.9, 6.84, 23.16], [0.09, 4.42, 23.22], [0.01, 7.46, 24.57], [-3.17, 14.1, 38.1], [-4.35, 9.09, 38.1], [-6.93, 10.34, 38.16], [-6.32, 7.12, 38.16], [-5.42, 11.84, 36.54], [-2.1, 11.34, 36.54], [-4.71, 6.82, 35.91], [-6.62, 8.73, 35.91], [-3.93, 9.51, 35.55], [-3.59, 13.68, 35.54], [-6.44, 10.82, 34.08], [-1.07, 12.38, 34.08], [-1.85, 9.69, 33.7], [-3.76, 11.6, 33.7], [-4.95, 8.49, 33.13], [-8.29, 8.97, 33.13], [-6.1, 11.16, 31.45], [-1.42, 12.03, 31.45], [-4.08, 13.2, 31.45], [-3.44, 10.0, 31.45], [-8.28, 8.97, 29.77], [-4.96, 8.51, 29.77], [-1.85, 9.68, 29.17], [-3.77, 11.58, 29.17], [-1.06, 12.41, 28.83], [-6.5, 10.82, 28.84], [-3.54, 13.69, 27.3], [-3.9, 9.53, 27.2], [-4.65, 6.87, 27.06], [-6.6, 8.78, 26.99], [-2.01, 11.39, 26.5], [-5.42, 11.77, 26.51], [4.47, 6.45, 38.1], [-8.17, 12.92, 38.1], [0.71, 2.69, 38.16], [-10.13, 10.94, 38.16], [2.22, 4.2, 36.54], [-5.92, 15.17, 36.54], [-8.53, 10.64, 35.91], [1.01, 1.08, 35.91], [-7.74, 13.34, 35.55], [4.05, 6.03, 35.54], [1.19, 3.17, 34.08], [-4.89, 16.2, 34.08], [-5.67, 13.51, 33.7], [3.88, 3.95, 33.7], [-8.77, 12.31, 33.13], [-0.65, 1.32, 33.13], [1.54, 3.52, 31.45], [-5.23, 15.85, 31.45], [3.56, 5.55, 31.45], [-7.26, 13.82, 31.45], [-0.67, 1.3, 29.74], [-8.79, 12.29, 29.78], [-5.66, 13.5, 29.14], [3.89, 3.96, 29.15], [-4.86, 16.16, 28.82], [1.16, 3.14, 28.85], [4.0, 6.02, 27.15], [-7.78, 13.31, 27.37], [-8.55, 10.66, 26.93], [0.94, 1.02, 27.04], [-5.96, 15.13, 26.39], [2.12, 4.11, 26.53], [0.65, 10.28, 38.1], [-0.53, 5.27, 38.1], [-3.11, 6.51, 38.16], [-2.5, 3.3, 38.16], [-1.6, 8.02, 36.54], [1.72, 7.52, 36.54], [-0.89, 3.0, 35.91], [-2.8, 4.9, 35.91], [-0.11, 5.69, 35.55], [0.23, 9.85, 35.54], [-2.63, 6.99, 34.08], [2.75, 8.55, 34.08], [1.97, 5.86, 33.7], [0.06, 7.78, 33.7], [-1.13, 4.67, 33.13], [-4.47, 5.15, 33.13], [-2.28, 7.34, 31.45], [2.4, 8.21, 31.45], [-0.26, 9.37, 31.45], [0.38, 6.18, 31.45], [-4.46, 5.18, 29.81], [-1.13, 4.64, 29.81], [1.97, 5.87, 29.17], [0.06, 7.78, 29.16], [2.76, 8.58, 28.83], [-2.62, 6.99, 28.87], [0.26, 9.91, 27.35], [-0.13, 5.64, 27.34], [-0.89, 3.0, 26.95], [-2.79, 4.96, 27.05], [1.75, 7.53, 26.51], [-1.64, 8.02, 26.49]], "largest_force_eV_per_A": 0.034}, "notes_on_the_results": {"warnings": ["Pb₂OClF's bare levels, and so the dipole, are those of its partly filled plane, and may be far from a real surface's. So may the line-up, where the crystals hardly bond.", "The joined cell has rearranged, moving an atom of Cl in Pb₂OClF by 3.5 Å, and another search could end elsewhere.", "The crystals have begun to react or mix, and the values include that. These atoms have lost at least half of their shortest bonds to their own crystal, and are bonded to the other: 1 Pb of Pb₂OClF (from F to Si)."]}, "run_times": ["structure search with the learned potential PET-MAD and D3 (216 atoms): 424 s on 16 vCPUs (Intel Xeon).", "r²SCAN+rVV10 potentials and edges of a bulk crystal in our DFT code (10 atoms): 8 s on 16 vCPUs (AMD EPYC).", "HSE06 band edges of a bulk crystal in our DFT code (10 atoms): 8 s on 16 vCPUs (AMD EPYC).", "r²SCAN+rVV10 relaxation of a slab in our DFT code, 7 runs (96 to 216 atoms): 168 to 1,525 s each on 16 vCPUs (AMD EPYC, Intel Xeon).", "r²SCAN+rVV10 single point of a slab in our DFT code, 3 runs (216 atoms): 254 to 276 s each on 60 vCPUs (AMD EPYC).", "r²SCAN+rVV10 single point of a slab in our DFT code, 4 runs (96 to 120 atoms): 97 to 210 s each on 16 vCPUs (AMD EPYC, Intel Xeon)."]}